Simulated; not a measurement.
{"title": "A radical breaks one of a surface atom's bonds (the etchant: F; the surface: Si(111), with one Br on each top Si atom; the site: 1; the bond: to *Si (a back bond); the atom's end groups: Br₂; the atom's bonds to the solid: 2; the atom that the radical attacks: the reacting one; the earlier steps: 1 × Br₂)", "sort": "a radical breaks one of a surface atom's bonds", "series": [{"series": "A radical breaks one of a surface atom's bonds (the surface: Si(111), with one Br on each top Si atom; the site: 1; the bond: to *Si (a back bond); the atom's end groups: Br₂; the atom's bonds to the solid: 2; the atom that the radical attacks: the reacting one; the earlier steps: 1 × Br₂)", "what_changes": "the etchant", "here": "F"}, {"series": "A radical breaks one of a surface atom's bonds (the etchant: F; the atom's end groups: Br₂; the atom's bonds to the solid: 2; the atom that the radical attacks: the reacting one; the earlier steps: 1 × Br₂; the kind of bond: one to the solid)", "what_changes": "the surface and its site", "here": "Si(111), with one Br on each top Si atom; site 1; (*Si)₂SiBr₂; bond to *Si (a back bond)"}, {"series": "A radical breaks one of a surface atom's bonds (the etchant: F; the surface: Si(111), with one Br on each top Si atom; the site: 1; the atom's end groups at first: Br; the atom that the radical attacks: the reacting one; the kind of bond: one to the solid; the earlier steps' gas: Br₂)", "what_changes": "the number of earlier steps on that atom", "here": "1, (*Si)₂SiBr₂, bond to *Si (a back bond)"}], "method": "The structures were to be converged with r²SCAN+rVV10 on a slab, in VASP 6.6.1, after any search for them with a learned potential.", "no_result": "The step wasn't searched, since the product of the earlier step (*Si)₃SiBr + Br₂(g) → (*Si)₂SiBr₂ + *SiBr rearranged as it relaxed. ", "run_times": ["r²SCAN+rVV10 relaxation in VASP, with the learned potential PET-MAD choosing the steps (72 atoms): 594 s on 16 vCPUs (AMD EPYC).", "r²SCAN+rVV10 single point in VASP, after a rough start in RPBE, 5 runs (72 to 74 atoms): 288 to 1,949 s each on 32 vCPUs (AMD EPYC, Intel Xeon).", "search for the lowest product with the learned potential PET-MAD and D3(BJ), 2 runs (74 atoms): 148 to 214 s each on 16 vCPUs (AMD EPYC).", "r²SCAN+rVV10 relaxation in VASP, with the learned potential PET-MAD choosing the steps, 4 runs (72 to 74 atoms): 372 to 972 s each on 32 vCPUs (AMD EPYC).", "r²SCAN+rVV10 relaxation of a molecule in VASP, with the learned potential PET-MAD choosing the steps (2 atoms): 223 s on 8 vCPUs (AMD EPYC).", "r²SCAN+rVV10 single point of a molecule in VASP, after a rough start in RPBE (2 atoms): 199 s on 8 vCPUs (AMD EPYC)."]}